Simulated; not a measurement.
{"series": "Pairs of P on a site of Si with a defect on a site of C in 3C-SiC, at the charge +1", "what_changes": "the partner", "about": "These values are gathered from the members' own records, and the series may have further members that aren't given here. A pair of members is compared in the methods that have both. The methods disagree on it if two put it in opposite orders, each by more than any stated margin, and it's otherwise too close to tell if one is within that margin. Signs are counted likewise. A percentage is null where the mean size is within the margin. Agreement between methods doesn't show that they're right.", "quantities": [{"quantity": "the relaxation volume with the Fermi level tied to the conduction band's edge, in Å³", "methods_and_checks": ["Plane-wave PAW DFT, from supercells' stresses, with each method on its own lattice. Against measurements, and as a share of their mean size, HSE06 missed the volumes of 12 dopants in Si, Ge, GaAs and diamond by 20% on average, the pressure shifts of 16 levels in Si, Ge, GaAs and InP by 19%, and the traceless dipoles of 6 defects in Si and diamond by 26%, with every clear sign right. Most of those levels' shifts are largely the band's own. No other host was checked, and so no oxide or nitride."], "members": [{"member": "B on a site of C", "HSE06": 1.8, "DD-r²SCAN": 2.0, "r²SCAN": 2.0}, {"member": "O on a site of C", "HSE06": 0.0, "DD-r²SCAN": 0.1, "r²SCAN": 0.2}, {"member": "a vacancy of C", "HSE06": -2.8, "DD-r²SCAN": -2.4, "r²SCAN": -2.3}], "agreement": {"margin": 0.7, "all methods": {"on_each_member's_sign": {"agree": 2, "disagree": 0, "too_close_to_tell": 1}, "on_each_pair's_order": {"agree": 3, "disagree": 0}}, "DD-r²SCAN against HSE06": {"on_each_member's_sign": {"agree": 2, "disagree": 0, "too_close_to_tell": 1}, "on_each_pair's_order": {"agree": 3, "disagree": 0}, "mean_difference": 0.233, "mean_absolute_difference_as_percent_of_the_mean_size": 15.2, "mean_absolute_difference_in_changes_between_members_as_percent_of_their_mean_size": 6.5}, "r²SCAN against HSE06": {"on_each_member's_sign": {"agree": 2, "disagree": 0, "too_close_to_tell": 1}, "on_each_pair's_order": {"agree": 3, "disagree": 0}, "mean_difference": 0.3, "mean_absolute_difference_as_percent_of_the_mean_size": 19.6, "mean_absolute_difference_in_changes_between_members_as_percent_of_their_mean_size": 6.5}}}]}